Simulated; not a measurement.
{"subject": "a clean grain boundary", "material": "TaN (WC type)", "boundary": "(43-71) twin boundary", "method": "Plane-wave PAW DFT in our DFT code, at 0 K, without vibrations or spin–orbit coupling. The cell is a periodic bicrystal of 116 atoms, with two equivalent boundaries about 13 Å apart. r²SCAN relaxed its atoms (to 0.01 eV/Å, from a shaken start in place of the program's test for saddles) and its third vector, with the other two held at r²SCAN's bulk lattice. The boundary's energy is the bicrystal's excess over the perfect crystal, on the same k-points in the plane. The work of separation is the energy to part one boundary into two faces in the same repeat, so it has no plastic work and no larger reconstruction. The faces are as the cut leaves them, and may keep part of the boundary. r²SCAN relaxed the faces on a coarser mesh, and their energy is on the bicrystal's. The values in PBEsol and RPBE are single points on r²SCAN's structures, scaled evenly to each method's own bulk volume. The bicrystal's mesh has 64 k-points, a Gaussian smearing of 0.15 eV is extrapolated to none, and the smooth cutoff's middle is 510 eV in r²SCAN, 480 eV in PBEsol and 480 eV in RPBE. The search for lower electronic states was on for these energies.", "search": "Potentials only proposed the structures. 2,100 trials, many with annealing, varied the grains' slide and the boundary's number of atoms, in repeats of up to 2 coincidence cells, at the crystal's own composition. Most ran on the learned potential NEP89, and the learned potential PET-MAD ranked the best. The first two searches, which were independent, ended on the same energy. r²SCAN relaxed 4 candidates, and this is the lowest that ended soundly, or the simplest within 0.003 J/m² plus 0.7% of it. The cut is the weakest that the potential found among 107 flat and wavy ones, with the two weakest compared in r²SCAN.", "lab_check": "Our energies of conducting compounds' boundaries have no lab check, as we found no usable measurement.", "our_tests": "These are of samples from all our crystals. Of 62 boundaries searched again, about three times as long and from other seeds, 4 fell by 3 to 5% in energy and no other by over 1%. In 30, grains 1.7 times as thick changed the energy by 1.3% on average (at most 6.5%), and the excess volume by 0.03 Å (10% of its mean). Relaxing 13 again, with no symmetry and the program's own tolerances and test for saddles, left 12 within 0.5%, while one grain of the other transformed. On six, VASP's r²SCAN was within 3% of our DFT code's in the work of separation, and in the energy within 4%, or 0.003 J/m² for a twin of 0.02.", "doubts": ["Its work of separation is an upper bound, as a larger repeat or a further search may find a weaker cut.", "Some of these results are doubtful; see the notes after them."], "geometry": {"relation": "The upper grain is the lower one turned by 180° about the boundary's normal.", "disorientation_deg": 53, "lower_grain's_directions": {"x": "[1-10-1]"}, "r²SCAN_lattice_constants_A": [2.937, 2.937, 2.885], "in_series": ["twins by 180° about the boundary's normal"]}, "boundary_energy_J_m2": {"r²SCAN": 2.898, "PBEsol": 2.9, "RPBE": 2.455}, "work_of_separation_J_m2": {"r²SCAN": 3.89, "PBEsol": 4.12, "RPBE": 3.18}, "agreement": "The methods agree on the sign of the boundary's energy, and span 15% of r²SCAN's value. The methods agree on the sign of the work of separation, and span 24% of r²SCAN's value.", "r²SCAN_plain_faces": {"about": "r²SCAN relaxed the perfect crystal's slab, 14 Å thick or more and in its smallest repeat, at the flat cut on this plane that the potential found weakest. Where the grains' planes differ, it's the mean of their two slabs. The work to those faces is the work of that cleaving less the boundary's energy.", "work_of_cleaving_the_perfect_crystal_J_m2": 6.76, "work_of_separation_to_those_faces_J_m2": 3.86}, "r²SCAN_form": {"about": "A bond joins unlike atoms within 2.78 Å, so any between like atoms go uncounted. An atom is disturbed if its nearest shells, of twelve or more atoms, lie, as a root mean square, over a tenth of the shortest bond from their places in either grain. A hole's radius is the distance from its middle to the nearest nucleus. Counts are for one boundary.", "excess_volume_A3_per_A2": 0.54, "repeat_in_coincidence_cells": 1, "repeat's_area_A2": 52.1, "the_boundary's_plane_is": "no mirror or glide plane", "disturbed_atoms_per_nm2": 55.7, "net_bonds_missing_per_nm2": 21.1, "bonds_cut_in_separation_per_nm2": 13.4, "shortest_distances_A": {"bicrystal": {"N–N": 2.54, "N–Ta": 1.99, "Ta–Ta": 2.74}, "bulk": {"N–N": 2.88, "N–Ta": 2.23, "Ta–Ta": 2.88}}, "roomiest_hole's_radius_A": {"bicrystal": 2.18, "bulk": 1.84}}, "r²SCAN_sites": {"about": "The 12 most disturbed of the boundary's unlike sites, and then the bulk's.", "columns": ["element", "height_over_the_boundary_A", "in_each_repeat", "bonds", "shortest_bond_A", "mean_bond_A", "voronoi_volume_A3", "bader_charge_e"], "rows": [["Ta", -0.3, 1, 3, 1.99, 2.06, 15.8, 1.66], ["N", 0.18, 1, 4, 2.09, 2.2, 14.2, -1.59], ["Ta", -0.6, 1, 4, 2.01, 2.14, 12.9, 1.27], ["N", -0.96, 1, 5, 2.08, 2.15, 10.5, -1.64], ["Ta", 0.69, 1, 4, 2.13, 2.17, 12.7, 1.33], ["N", 0.96, 1, 5, 2.01, 2.09, 10.0, -1.67], ["N", 1.14, 1, 5, 2.1, 2.17, 10.9, -1.65], ["Ta", 0.85, 1, 5, 2.15, 2.22, 13.4, 1.43], ["N", -1.15, 1, 5, 2.05, 2.27, 12.4, -1.65], ["Ta", -0.72, 1, 5, 2.17, 2.24, 13.0, 1.48], ["N", -1.68, 1, 5, 2.11, 2.15, 11.8, -1.73], ["Ta", 1.23, 1, 6, 2.13, 2.29, 12.3, 1.62], ["Ta", "bulk", null, 6, 2.23, 2.23, 10.8, 1.66], ["N", "bulk", null, 6, 2.23, 2.23, 10.8, -1.66]]}, "r²SCAN_other_forms": [{"repeat_in_coincidence_cells": 1, "boundary_energy_J_m2": 2.945, "excess_volume_A3_per_A2": 0.55}, {"repeat_in_coincidence_cells": 2, "boundary_energy_J_m2": 3.058, "excess_volume_A3_per_A2": 0.52}], "r²SCAN_structure": {"about": "The relaxed bicrystal, in Cartesian Å. One boundary lies at z = 12.54, and the other at about 0.", "cell": [[5.847, 0.0, 0.0], [2.057, 8.904, 0.0], [0.0, 0.0, 25.073]], "atoms": ["N 4.09 1.15 0.18", "Ta 6.62 8.05 0.69", "Ta 5.17 5.50 0.85", "N 4.56 7.56 0.96", "N 3.05 5.01 1.14", "Ta 3.82 2.99 1.23", "N 1.70 2.52 1.52", "Ta 2.39 0.53 1.85", "N 2.29 8.88 2.00", "Ta 3.04 6.90 2.24", "N 6.68 6.47 2.29", "Ta 1.60 4.43 2.54", "N 5.26 4.02 2.60", "Ta 6.03 1.95 2.98", "N 3.87 1.59 3.07", "Ta 6.67 8.39 3.50", "N 4.47 7.97 3.58", "Ta 5.25 5.90 3.85", "N 3.05 5.49 3.93", "Ta 3.82 3.44 4.23", "N 1.63 3.04 4.31", "Ta 2.39 0.98 4.69", "N 0.21 0.56 4.77", "Ta 3.04 7.39 5.12", "N 6.69 6.97 5.19", "Ta 1.61 4.91 5.51", "N 5.27 4.51 5.57", "Ta 6.03 2.45 5.91", "N 3.85 2.05 5.98", "Ta 6.67 8.88 6.34", "N 4.48 8.46 6.42", "Ta 5.26 6.39 6.77", "N 3.06 5.98 6.83", "Ta 3.81 3.93 7.18", "N 1.63 3.53 7.23", "Ta 2.39 1.46 7.56", "N 6.06 1.05 7.63", "Ta 3.05 7.86 8.00", "N 6.70 7.44 8.07", "Ta 1.63 5.40 8.46", "N 5.27 5.01 8.52", "Ta 6.01 2.95 8.82", "N 3.83 2.54 8.86", "Ta 4.60 0.45 9.18", "N 2.41 0.04 9.29", "N 3.17 6.49 9.69", "Ta 5.29 6.86 9.72", "N 1.60 3.93 10.11", "Ta 3.78 4.46 10.16", "Ta 2.34 1.96 10.44", "N 6.02 1.55 10.47", "N 6.81 7.95 10.86", "Ta 3.06 8.38 10.88", "N 5.34 5.47 11.39", "N 3.81 2.94 11.57", "Ta 5.91 3.42 11.81", "Ta 4.50 0.84 11.93", "Ta 7.00 6.32 12.24", "N 3.81 7.75 12.72", "Ta 1.28 0.86 13.23", "Ta 2.74 3.40 13.39", "N 3.34 1.34 13.50", "N 4.85 3.90 13.68", "Ta 4.08 5.91 13.76", "N 6.21 6.38 14.05", "Ta 5.51 8.37 14.39", "N 5.62 0.02 14.53", "Ta 4.87 2.01 14.77", "N 1.23 2.43 14.82", "Ta 6.30 4.48 15.07", "N 2.65 4.88 15.14", "Ta 1.88 6.95 15.51", "N 4.04 7.32 15.61", "Ta 1.23 0.52 16.03", "N 3.43 0.93 16.11", "Ta 2.66 3.00 16.39", "N 4.85 3.41 16.46", "Ta 4.08 5.46 16.77", "N 6.28 5.86 16.84", "Ta 5.51 7.93 17.22", "N 7.70 8.34 17.30", "Ta 4.87 1.51 17.66", "N 1.21 1.94 17.72", "Ta 6.29 3.99 18.04", "N 2.63 4.40 18.11", "Ta 1.88 6.45 18.45", "N 4.06 6.86 18.51", "Ta 1.24 0.03 18.88", "N 3.42 0.44 18.95", "Ta 2.65 2.51 19.31", "N 4.84 2.93 19.37", "Ta 4.09 4.97 19.71", "N 6.28 5.38 19.76", "Ta 5.52 7.45 20.10", "N 1.85 7.86 20.17", "Ta 4.85 1.04 20.53", "N 1.20 1.47 20.61", "Ta 6.27 3.51 20.99", "N 2.63 3.89 21.05", "Ta 1.89 5.96 21.36", "N 4.07 6.37 21.40", "Ta 3.30 8.46 21.72", "N 5.50 8.86 21.83", "N 4.73 2.41 22.23", "Ta 2.61 2.04 22.26", "N 6.30 4.98 22.64", "Ta 4.12 4.44 22.70", "Ta 5.57 6.95 22.98", "N 1.89 7.35 23.01", "N 1.10 0.96 23.40", "Ta 4.85 0.52 23.41", "N 2.56 3.43 23.93", "N 4.09 5.97 24.11", "Ta 2.00 5.48 24.35", "Ta 3.40 8.07 24.47", "Ta 0.90 2.59 24.77"]}, "notes_on_the_results": {"doubts": ["Few or none of the search's random starts led straight to this form, so a lower one may well exist.", "In r²SCAN, PBEsol and RPBE the cleaved cell is spin-polarised."]}, "run_times": ["search for the boundary's low forms, on the learned potential NEP89 (in LAMMPS) and the learned potential PET-MAD, 2 runs: 1,221 to 1,276 s each on 16 vCPUs (AMD EPYC).", "r²SCAN relaxation of the bulk, in our DFT code (2 atoms): 33 s on 16 vCPUs (AMD EPYC).", "r²SCAN relaxation of one form of the boundary, with single points of it and of the perfect crystal, in our DFT code, 3 runs (116 to 120 atoms): 1,304 to 5,307 s each on 16 vCPUs (AMD EPYC, Intel Xeon).", "r²SCAN relaxation of one form of the boundary, with single points of it and of the perfect crystal, in our DFT code (236 atoms): 1,466 s on 32 vCPUs (AMD EPYC).", "r²SCAN single points of the bicrystal and the perfect crystal, in our DFT code, 2 runs (116 atoms): 2,030 to 7,252 s each on 32 vCPUs (AMD EPYC, Intel Xeon).", "search for the weakest cut, on the learned potential PET-MAD (116 atoms): 134 s on 16 vCPUs (Intel Xeon).", "r²SCAN relaxation and single point of the cleaved cell, in our DFT code, 2 runs (116 atoms): 12,556 to 12,892 s each on 32 vCPUs (AMD EPYC).", "PBEsol relaxation of the bulk, in our DFT code (2 atoms): 27 s on 16 vCPUs (AMD EPYC).", "PBEsol single points of the bicrystal and the perfect crystal, in our DFT code, in which at least one calculation stopped for want of memory: 293 s on 16 vCPUs (AMD EPYC).", "PBEsol single points of the bicrystal and the perfect crystal, in our DFT code (116 atoms): 980 s on 32 vCPUs (AMD EPYC).", "PBEsol single point of the cleaved cell, in our DFT code (116 atoms): 3,707 s on 32 vCPUs (Intel Xeon).", "RPBE relaxation of the bulk, in our DFT code (2 atoms): 26 s on 16 vCPUs (AMD EPYC).", "RPBE single points of the bicrystal and the perfect crystal, in our DFT code, in which at least one calculation stopped for want of memory: 210 s on 16 vCPUs (AMD EPYC).", "RPBE single points of the bicrystal and the perfect crystal, in our DFT code (116 atoms): 514 s on 32 vCPUs (AMD EPYC).", "RPBE single point of the cleaved cell, in our DFT code (116 atoms): 2,482 s on 32 vCPUs (Intel Xeon).", "r²SCAN single points of the bicrystal and the perfect crystal, in our DFT code, in which at least one calculation stopped for want of memory: 2,228 s on 32 vCPUs (AMD EPYC 9755).", "r²SCAN single points of the bicrystal and the perfect crystal, in our DFT code (236 atoms): 419 s on one H100.", "search for the perfect crystal's weakest flat cut, on the learned potential PET-MAD (68 atoms): 40 s on 8 vCPUs (AMD EPYC).", "r²SCAN relaxation and single point of the cleaved cell, in our DFT code (68 atoms): 10,157 s on 16 vCPUs (Intel Xeon)."]}